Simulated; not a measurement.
{"series": "Paramagnetic Pd on a cation's site, where that cation's formal charge and the defect's charge add to +6, with S = 1", "what_changes": "the host or the site, and with them perhaps the atom that holds the spin", "about": "These values are gathered from the members' own records, and the series may have further members that aren't given here. A pair of members is compared in the methods that have both. The methods disagree on it if two put it in opposite orders, each by more than any stated margin, and it's otherwise too close to tell if one is within that margin. Signs are counted likewise. A percentage is null where the mean size is within the margin. Agreement between methods doesn't show that they're right.", "quantities": [{"quantity": "the isotropic hyperfine coupling of ¹⁰⁵Pd, in MHz", "methods_and_checks": ["These are calculated by DFT in VASP, in HSE06, a dielectric-dependent PBE0, r²SCAN and PBEsol, all at HSE06's static structure, with no spin–orbit coupling. Even in the hybrids, a small isotropic part can be off by tens of per cent or more for that reason, as each record's tests on radicals show. Each cell has one k-point. For the same spin density a coupling goes as 1/S. Against measured couplings, HSE06's median error in size was 7% for nuclei other than transition-metal guests' own, which passed our check, and 39% for those, which missed it: d³ and d⁵ ions were too small, and the d⁷ and d⁸ ions of Co, Ni and Cu too large."], "members": [{"member": "Pd_Hf(+2) in monoclinic HfO₂", "HSE06": 11.8, "DD-PBE0": 11.7, "r²SCAN": 10.8, "PBEsol": 8.92}, {"member": "Pd_Ti(+2) in rutile TiO₂", "note": "perhaps not the lowest state", "HSE06": 20.3, "DD-PBE0": 19.7, "r²SCAN": 18.1, "PBEsol": 15.7}, {"member": "Pd_Zr(+2) in monoclinic ZrO₂", "note": "a small coupling of Zr is rough; perhaps not the lowest state", "HSE06": 11.8, "DD-PBE0": 11.6, "r²SCAN": 11.1, "PBEsol": 10.2}], "agreement": {"margin": 1.0, "all methods": {"on_each_member's_sign": {"agree": 3, "disagree": 0}, "on_each_pair's_order": {"agree": 2, "disagree": 0, "too_close_to_tell": 1}}, "DD-PBE0 against HSE06": {"on_each_member's_sign": {"agree": 3, "disagree": 0}, "on_each_pair's_order": {"agree": 2, "disagree": 0, "too_close_to_tell": 1}, "mean_difference": -0.3, "mean_absolute_difference_as_percent_of_the_mean_size": 2.1, "mean_absolute_difference_in_changes_between_members_as_percent_of_their_mean_size": 5.9}, "r²SCAN against HSE06": {"on_each_member's_sign": {"agree": 3, "disagree": 0}, "on_each_pair's_order": {"agree": 2, "disagree": 0, "too_close_to_tell": 1}, "mean_difference": -1.3, "mean_absolute_difference_as_percent_of_the_mean_size": 8.9, "mean_absolute_difference_in_changes_between_members_as_percent_of_their_mean_size": 17.6}, "PBEsol against HSE06": {"on_each_member's_sign": {"agree": 3, "disagree": 0}, "on_each_pair's_order": {"agree": 2, "disagree": 0, "too_close_to_tell": 1}, "mean_difference": -3.03, "mean_absolute_difference_as_percent_of_the_mean_size": 20.7, "mean_absolute_difference_in_changes_between_members_as_percent_of_their_mean_size": 35.3}}}, {"quantity": "the net spin in the space that is nearer to the guest than to any other atom, in electrons", "methods_and_checks": ["These are calculated by DFT in VASP, in HSE06, a dielectric-dependent PBE0, r²SCAN and PBEsol, all at HSE06's static structure, with no spin–orbit coupling. Even in the hybrids, a small isotropic part can be off by tens of per cent or more for that reason, as each record's tests on radicals show. Each cell has one k-point. For the same spin density a coupling goes as 1/S. Against measured couplings, HSE06's median error in size was 7% for nuclei other than transition-metal guests' own, which passed our check, and 39% for those, which missed it: d³ and d⁵ ions were too small, and the d⁷ and d⁸ ions of Co, Ni and Cu too large."], "members": [{"member": "Pd_Hf(+2) in monoclinic HfO₂", "HSE06": 0.06, "DD-PBE0": 0.069, "r²SCAN": 0.117, "PBEsol": 0.151}, {"member": "Pd_Ti(+2) in rutile TiO₂", "note": "perhaps not the lowest state", "HSE06": 0.131, "DD-PBE0": 0.194, "r²SCAN": 0.218, "PBEsol": 0.256}, {"member": "Pd_Zr(+2) in monoclinic ZrO₂", "note": "a small coupling of Zr is rough; perhaps not the lowest state", "HSE06": 0.06, "DD-PBE0": 0.073, "r²SCAN": 0.118, "PBEsol": 0.173}], "agreement": {"margin": 0.02, "all methods": {"on_each_member's_sign": {"agree": 3, "disagree": 0}, "on_each_pair's_order": {"agree": 2, "disagree": 0, "too_close_to_tell": 1}}, "DD-PBE0 against HSE06": {"on_each_member's_sign": {"agree": 3, "disagree": 0}, "on_each_pair's_order": {"agree": 2, "disagree": 0, "too_close_to_tell": 1}, "mean_difference": 0.0283, "mean_absolute_difference_as_percent_of_the_mean_size": 33.9, "mean_absolute_difference_in_changes_between_members_as_percent_of_their_mean_size": 76.1}, "r²SCAN against HSE06": {"on_each_member's_sign": {"agree": 3, "disagree": 0}, "on_each_pair's_order": {"agree": 2, "disagree": 0, "too_close_to_tell": 1}, "mean_difference": 0.0673, "mean_absolute_difference_as_percent_of_the_mean_size": 80.5, "mean_absolute_difference_in_changes_between_members_as_percent_of_their_mean_size": 42.3}, "PBEsol against HSE06": {"on_each_member's_sign": {"agree": 3, "disagree": 0}, "on_each_pair's_order": {"agree": 2, "disagree": 0, "too_close_to_tell": 1}, "mean_difference": 0.11, "mean_absolute_difference_as_percent_of_the_mean_size": 131.1, "mean_absolute_difference_in_changes_between_members_as_percent_of_their_mean_size": 47.9}}}]}